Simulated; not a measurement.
{"formula": "La2AlSn", "space_group": "Amm2", "property": "plasma frequency and Fermi velocity", "method": {"name": "r²SCAN", "program": "The DFT code and BoltzTraP2 26.3.1", "known_error": "In our tests on 28 metals, its plasma frequencies missed the measured ones by 13% in the median and were mostly too high, most of all in the magnets Fe and FeSn, at 1.7 and 2.6 times the measured."}, "notes": ["BoltzTraP2 interpolated the bands from 268 irreducible k-points. The sums over the Fermi surface are at 300 K, without spin–orbit coupling. The plasma frequency is Drude's, unscreened. All electrons are taken to have one mean free path λ, which isn't calculated. Correlations that make electrons heavier are left out.", "These are the figures of the magnetic order that is given, and can change much with that order.", "The remaining notes are on the crystal's structure and ground state.", "r²SCAN can give a metal moments that are too large, or that the real one lacks, and can choose the wrong order."], "caution": "The crystal's structure or ground state is in some doubt; see the notes after the results.", "structure": {"cell": {"a": 4.398, "b": 4.745, "c": 11.923}, "sites": [["La", "2a", 0, 0, 0], ["La", "2b", 0.5, 0, 0.2834], ["Al", "2a", 0, 0, 0.7173], ["Sn", "2b", 0.5, 0, 0.5715]], "relaxed_in": "r²SCAN", "starting_structure": "a guess, made by putting other elements into another crystal's structure, and relaxing or resizing it with learned potentials"}, "values": {"plasma_frequency_eV": 2.47, "rms_fermi_velocity_1e5_m_per_s": 3.93, "resistivity_times_mean_free_path_1e-16_ohm_m2": 34.4, "lowest_plasma_frequency_eV": 1.67, "highest_plasma_frequency_eV": 3.47, "resistivity_times_mean_free_path_along_best_axis_1e-16_ohm_m2": 17.8, "resistivity_times_mean_free_path_along_worst_axis_1e-16_ohm_m2": 67.9, "spin_polarisation_of_current_percent": 69}, "ground_state": {"method": "r²SCAN", "program": "dft", "energy_above_hull_meV_per_atom": 36, "magnetic_order": "ferromagnetic", "kind_of_order_is_decided_in_this_method": false}, "notes_on_the_results": {"notes": ["The plasma frequency is 3.47 eV along a, 1.85 along c and 1.67 along b, with a root mean square of 2.47.", "The resistivity times λ is 17.8 × 10⁻¹⁶ Ω m² along a, 61.9 along c and 67.9 along b, with a harmonic mean of 34.4.", "The mean plasma frequency is 2.27 eV for the majority spin and 0.97 eV for the minority spin, which add in squares. In these sums the two spins have 0.30 and 0.17 states per eV and atom, with root-mean-square velocities of 4.52 and 2.58 × 10⁵ m/s. With one relaxation time, the current's spin polarisation is 69%, in favour of the majority spin.", "The remaining notes are on the crystal's structure and ground state.", "The magnetic order is undecided, since the lowest states are too close to rank with confidence."]}, "run_times": {"this_property": ["r²SCAN single point with band energies, 3 runs (4 atoms, 1,760 k-points, spin-polarised): from 29 s (bands at 106 k-points) to 37 s (bands at 320 k-points) on 16 vCPUs (AMD EPYC), summing to 99 s.", "BoltzTraP2, band interpolation and Boltzmann transport, 2 runs (4 atoms, 6 bands): 3 s (106 irreducible k-points) and 4 s (268 irreducible k-points) on 4 vCPUs (AMD EPYC).", "Together these used 27 vCPU-minutes."]}}